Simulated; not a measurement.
{"property": "wetting of a surface by a metal: the energies of its first pseudomorphic layers", "metal": "Ir", "substrate": "Ag(111)", "series": ["Whole layers on Ag(111), by the metal", "Whole layers of Ir, by the substrate"], "slab": "The slab was cut from the bulk crystal, and its lowest 2 atoms are held. Its cell has 8 atoms.", "method": "Plane-wave PAW DFT, with a dipole correction, a 17×17 k-mesh and 0.15 eV of Gaussian smearing, from which the energies are extrapolated to none. r²SCAN+rVV10 (cutoff 570 eV) chose the structures. PBEsol (420 eV), rev-vdW-DF2 (420 eV) and RPBE (420 eV) relaxed those again wherever they give a value, with no wider search. Each of these has its own lattice constant. In the DFT code each final energy had a search for lower electronic states with collinear spins, which doesn't try every magnetic order. There is no spin–orbit, zero-point or thermal term, and no vibrations were calculated. The free atom is in each method's lowest state, which needn't be the real atom's.", "search": "Each layer has one atom in the face's smallest cell. It was relaxed from each deep hollow of the best stack so far. Each method then relaxed the best again from a shifted start with no symmetry, while the other places may be saddles. The buried layer began as the first, with its atom and the substrate's top one swapped. The face's smallest cell allows nothing with a longer period, such as a slightly denser or looser layer, a dislocation, a ripple, or an alloy or antiferromagnetic order within a layer, any of which could lie lower. The clean face is unreconstructed too, which favours wetting where the real one reconstructs.", "definitions": "A layer's energy is the best stack's with it less the best without it, for each atom, over the unstrained bulk metal. If the first is negative, a whole layer is lower than large islands on this bare surface, so the metal wets it in equilibrium. If it's positive, this pseudomorphic layer alone doesn't wet.", "known_errors": "This method missed our own mark against measurements. In r²SCAN+rVV10 the first layer's sign gave the observed growth in 29 of 35 pairs, and wrongly said 'wets' in 1 and 'does not wet' in 5, while guessing that metals alone are wetted gets 29. Most of the latter misses are cobalt's. Real growth needn't be in equilibrium, and no nitride or carbide was among those pairs. On twelve of their own faces, metals' layers, which should be zero, were within 0.04 eV of it (about 1% of their cohesive energies). The smallest cell can hold a layer that isn't stable. Growing a stack layer by layer can miss a lower one. ", "layers'_energies_over_the_bulk_metal_eV": {"layer 1": {"r²SCAN+rVV10": 1.42, "PBEsol": 1.42, "rev-vdW-DF2": 1.43, "RPBE": 1.54}, "layer 2": {"r²SCAN+rVV10": 0.25, "PBEsol": 0.14, "rev-vdW-DF2": 0.16, "RPBE": 0.25}, "layer 3": {"r²SCAN+rVV10": 0.16, "PBEsol": 0.13, "rev-vdW-DF2": 0.15, "RPBE": 0.25}}, "agreement_on_the_sign": {"layer 1": "all 4 methods agree", "layer 2": "all 4 methods agree", "layer 3": "all 4 methods agree"}, "first_layer's_change_of_the_surface_energy_J_per_m2": {"r²SCAN+rVV10": 3.16, "PBEsol": 3.19, "rev-vdW-DF2": 3.14, "RPBE": 3.22}, "first_layer's_binding_against_free_atoms_eV": {"r²SCAN+rVV10": 6.16, "PBEsol": 6.96, "rev-vdW-DF2": 6.28, "RPBE": 4.99}, "first_layer_buried_under_the_substrate's_top_layer_over_lying_on_it_eV": {"r²SCAN+rVV10": -0.39, "PBEsol": -0.43, "rev-vdW-DF2": -0.43, "RPBE": -0.42}, "free_atom's_unpaired_electrons": {"r²SCAN+rVV10": 3.0, "PBEsol": 3.0, "rev-vdW-DF2": 3.0, "RPBE": 3.0}, "bulk_metal_cohesive_energy_eV": {"r²SCAN+rVV10": 7.58, "PBEsol": 8.38, "rev-vdW-DF2": 7.71, "RPBE": 6.53}, "in_r²SCAN+rVV10": {"surface_cell_ang": [[2.883, 0.0], [1.441, 2.497]], "bulk_metal": "fcc, with a = 3.834 Å", "principal_strains_of_the_layers_percent": {"against its own fcc (111)": [6.3, 6.3]}, "clean_slab": {"work_function_eV": 4.48}, "with 1 layer": {"neighbours_beneath_from_the_first_layer_up": ["3 Ag at 2.82 Å, and straight above Ag at a depth of 6.97 Å"], "top_layer's_other_places_over_this_one_eV": {"3 Ag at 2.83 Å, and straight above Ag at a depth of 4.63 Å": 0.01}, "bader_charges_from_the_first_layer_up_e": [-0.13], "Hirshfeld_moments_from_the_first_layer_up_muB": [0.75], "top_layer's_d_band_centre_within_-10_to_8_eV_of_the_Fermi_level_eV": -1.47, "work_function_eV": 5.91, "atoms_ang": ["Ag 1.441 0.832 2.000", "Ag 2.883 1.664 4.354", "Ag 0.000 0.000 6.705", "Ag 1.440 0.832 9.061", "Ag 2.881 1.664 11.416", "Ag -0.002 -0.001 13.777", "Ag 1.439 0.831 16.134", "Ag 2.879 1.663 18.476", "Ir 4.320 2.495 20.751"]}, "with 2 layers": {"neighbours_beneath_from_the_first_layer_up": ["3 Ag at 2.85 Å, and straight above Ag at a depth of 7.01 Å", "3 Ir at 2.62 Å, and straight above Ag at a depth of 6.68 Å"], "top_layer's_other_places_over_this_one_eV": {"3 Ir at 2.62 Å, and straight above Ag at a depth of 4.34 Å": 0.02}, "bader_charges_from_the_first_layer_up_e": [-0.02, -0.04], "Hirshfeld_moments_from_the_first_layer_up_muB": [0.0, 0.0], "top_layer's_d_band_centre_within_-10_to_8_eV_of_the_Fermi_level_eV": -2.12, "work_function_eV": 5.59, "atoms_ang": ["Ag 1.441 0.832 2.000", "Ag 2.883 1.664 4.354", "Ag 0.000 0.000 6.704", "Ag 1.441 0.832 9.060", "Ag 2.883 1.664 11.414", "Ag 0.000 0.000 13.774", "Ag 1.441 0.832 16.130", "Ag 2.883 1.664 18.475", "Ir 4.324 2.496 20.786", "Ir 5.766 3.329 22.806"]}, "with 3 layers": {"neighbours_beneath_from_the_first_layer_up": ["3 Ag at 2.85 Å, and straight above Ag at a depth of 7.01 Å", "3 Ir at 2.66 Å, and straight above Ag at a depth of 6.72 Å", "3 Ir at 2.66 Å, and straight above Ag at a depth of 6.46 Å"], "top_layer's_other_places_over_this_one_eV": {"3 Ir at 2.64 Å, and straight above Ir at a depth of 4.11 Å": 0.06}, "bader_charges_from_the_first_layer_up_e": [-0.11, 0.15, -0.1], "Hirshfeld_moments_from_the_first_layer_up_muB": [0.0, 0.0, 0.0], "top_layer's_d_band_centre_within_-10_to_8_eV_of_the_Fermi_level_eV": -1.99, "work_function_eV": 5.33, "atoms_ang": ["Ag 1.441 0.832 2.000", "Ag 2.883 1.664 4.354", "Ag 0.005 0.002 6.704", "Ag 1.451 0.836 9.062", "Ag 2.897 1.670 11.417", "Ag 0.018 0.008 13.778", "Ag 1.463 0.842 16.134", "Ag 2.906 1.674 18.477", "Ir 4.347 2.507 20.788", "Ir 5.789 3.339 22.857", "Ir 7.230 4.172 24.934"]}, "with the buried layer": {"top_atoms_ang": ["Ag 0.006 0.003 13.795", "Ag 1.448 0.836 16.125", "Ir 2.888 1.668 18.400", "Ag 4.330 2.500 20.666"]}}, "run_times": ["r²SCAN+rVV10 relaxation of a bulk metal in the DFT code, 2 runs (1 atoms): 8 to 12 s each on 8 vCPUs (AMD EPYC).", "r²SCAN+rVV10 relaxation of a clean slab (8 atoms): 63 s on 16 vCPUs (AMD EPYC).", "r²SCAN+rVV10 relaxation of whole layers, with the search for lower states, in the DFT code, 8 runs (9 to 11 atoms): 435 to 1,477 s each on 8 vCPUs (AMD EPYC).", "r²SCAN+rVV10 relaxation of whole layers from a shifted start, with no symmetry, in the DFT code, 4 runs (9 to 11 atoms): 166 to 234 s each on 8 vCPUs (AMD EPYC).", "PBEsol relaxation of a bulk metal in the DFT code, 2 runs (1 atoms): 8 s each on 8 vCPUs (AMD EPYC).", "PBEsol relaxation of a clean slab (8 atoms): 5 s on 16 vCPUs (AMD EPYC).", "PBEsol relaxation of whole layers, with the search for lower states, in the DFT code, 4 runs (9 to 11 atoms): 110 to 280 s each on 8 vCPUs (AMD EPYC).", "PBEsol relaxation of whole layers from a shifted start, with no symmetry, in the DFT code, 4 runs (9 to 11 atoms): 33 to 124 s each on 8 vCPUs (AMD EPYC, Intel Xeon).", "rev-vdW-DF2 relaxation of a bulk metal in the DFT code, 2 runs (1 atoms): 6 to 7 s each on 8 vCPUs (AMD EPYC).", "rev-vdW-DF2 relaxation of a clean slab (8 atoms): 5 s on 16 vCPUs (AMD EPYC).", "rev-vdW-DF2 relaxation of whole layers, with the search for lower states, in the DFT code, 4 runs (9 to 11 atoms): 107 to 140 s each on 8 vCPUs (AMD EPYC).", "rev-vdW-DF2 relaxation of whole layers from a shifted start, with no symmetry, in the DFT code, 4 runs (9 to 11 atoms): 34 to 119 s each on 8 vCPUs (AMD EPYC).", "RPBE relaxation of a bulk metal in the DFT code, 2 runs (1 atoms): 8 to 9 s each on 8 vCPUs (AMD EPYC).", "RPBE relaxation of a clean slab (8 atoms): 5 s on 16 vCPUs (AMD EPYC).", "RPBE relaxation of whole layers, with the search for lower states, in the DFT code, 4 runs (9 to 11 atoms): 108 to 232 s each on 8 vCPUs (AMD EPYC).", "RPBE relaxation of whole layers from a shifted start, with no symmetry, in the DFT code, 4 runs (9 to 11 atoms): 75 to 144 s each on 8 vCPUs (AMD EPYC).", "r²SCAN+rVV10 single point of a clean slab, with the search for lower states, in the DFT code (8 atoms): 76 s on 16 vCPUs (AMD EPYC).", "r²SCAN+rVV10 states of a free atom in the DFT code (1 atoms): 242 s on 8 vCPUs (AMD EPYC).", "PBEsol single point of a clean slab, with the search for lower states, in the DFT code (8 atoms): 34 s on 16 vCPUs (AMD EPYC).", "PBEsol states of a free atom in the DFT code (1 atoms): 30 s on 8 vCPUs (AMD EPYC).", "rev-vdW-DF2 single point of a clean slab, with the search for lower states, in the DFT code (8 atoms): 40 s on 16 vCPUs (AMD EPYC).", "rev-vdW-DF2 states of a free atom in the DFT code (1 atoms): 164 s on 8 vCPUs (AMD EPYC).", "RPBE single point of a clean slab, with the search for lower states, in the DFT code (8 atoms): 42 s on 16 vCPUs (AMD EPYC).", "RPBE states of a free atom in the DFT code (1 atoms): 49 s on 8 vCPUs (AMD EPYC)."]}